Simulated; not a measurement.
{"formula": "Ba2GeS3F2", "space_group": "Pnma", "property": "phonon spectrum", "method": {"name": "harmonic phonons by finite displacements in r²SCAN", "program": "The DFT code for the forces and phonopy 4.13 for the interpolation, with our own scripts for the force constants and sums", "known_error": "In our tests of r²SCAN on insulators without moments, the highest optical frequency at Γ, without any longitudinal shift, was typically 1.3% from the measured one (91 crystals) and the entropy at 298 K 1.2% (62), with nine in ten within about 6 and 4%, but one soft polar mode was 30% too low."}, "notes": ["The force constants are from frozen waves at 8 distinct wavevectors, on a superlattice that is at least 12 Å across.", "The LO–TO splitting is from Born charges and ε∞ found by perturbation theory with r²SCAN.", "The sums over the modes are given whether or not the crystal survives to each temperature, and leave out anharmonicity and thermal expansion.", "An instability between the calculated wavevectors could be missed, as could a weak one to a uniform strain.", "The Debye temperature is that of a Debye spectrum with the same mean frequency, and can lie far from the usual one, which rests on the sound waves.", "The dispersion's lines are in the reciprocal axes of the conventional cell, and run from Γ up to the wave that doubles the primitive cell. A point with * is interpolated, which is least sure for the lowest branches, and can make a real mode imaginary. At ζ = 0 the longitudinal modes have their shift for that direction. Only the lowest and the highest modes are listed, and … stands for the rest.", "Wavevectors q are in the reciprocal axes of the conventional cell.", "The remaining notes are on the crystal's structure and ground state.", "The gap in r²SCAN is typically 20 to 30% too narrow, by our tests."], "structure": {"cell": {"a": 6.12, "b": 18.855, "c": 6.389}, "sites": [["Ba", "8d", 0.2467, 0.0786, 0.0035], ["Ge", "4c", 0.3378, 0.25, 0.4035], ["S", "4c", 0.2163, 0.25, 0.0664], ["S", "8d", 0.2451, 0.1458, 0.5197], ["F", "8d", 0.0011, 0.0014, 0.7472]], "relaxed_in": "r²SCAN", "starting_structure": "a guess, made by putting other elements into another crystal's structure, and relaxing or resizing it with learned potentials"}, "values": {"has_imaginary_modes": false, "highest_frequency_cm-1": 466, "optical_frequencies_at_gamma_cm-1": [34, 40, 49, 52, 68, 71, 74, 76, 77, 79, 80, 83, 86, 87, 87, 89, 90, 90, 93, 93, 97, 98, 104, 105, 106, 120, 123, 126, 128, 131, 135, 136, 140, 146, 147, 148, 152, 167, 167, 171, 172, 176, 177, 177, 178, 180, 181, 184, 184, 186, 187, 195, 195, 200, 200, 204, 205, 207, 207, 208, 208, 210, 212, 229, 229, 232, 232, 232, 248, 248, 250, 264, 271, 272, 280, 280, 289, 289, 312, 313, 330, 334, 334, 360, 362, 383, 383, 400, 400, 431, 432, 451, 466], "frequencies_at_zone_boundary_cm-1": {"q = (0, 1/2, 0)": [20, 20, 23, 23, 39, 39, 60, 60, 66, 66, 76, 76, 83, 83, 87, 87, 88, 88, 90, 90, 91, 91, 99, 99, 104, 104, 108, 108, 123, 123, 123, 123, 131, 131, 143, 143, 148, 148, 148, 148, 167, 167, 172, 172, 177, 177, 177, 177, 180, 180, 184, 184, 187, 187, 195, 195, 200, 200, 204, 204, 207, 207, 208, 208, 211, 211, 229, 229, 232, 232, 248, 248, 250, 250, 272, 272, 280, 280, 289, 289, 313, 313, 330, 330, 334, 334, 361, 361, 383, 383, 400, 400, 431, 431, 466, 466], "q = (0, 1/2, 1/2)": [50, 50, 55, 55, 61, 61, 64, 64, 66, 66, 76, 76, 78, 78, 80, 80, 94, 94, 95, 95, 96, 96, 103, 103, 104, 104, 107, 107, 113, 113, 124, 124, 126, 126, 134, 134, 139, 139, 145, 145, 172, 172, 173, 173, 174, 174, 178, 178, 188, 188, 188, 188, 192, 192, 203, 203, 205, 205, 207, 207, 211, 211, 211, 211, 225, 225, 228, 228, 230, 230, 234, 234, 258, 258, 261, 261, 273, 273, 274, 274, 289, 289, 315, 315, 334, 334, 375, 375, 388, 388, 399, 399, 436, 436, 443, 443], "q = (0, 0, 1/2)": [50, 50, 54, 54, 60, 60, 63, 63, 67, 67, 75, 75, 78, 78, 83, 83, 89, 89, 94, 94, 100, 100, 101, 101, 106, 106, 109, 109, 110, 110, 122, 122, 129, 129, 133, 133, 139, 139, 145, 145, 172, 172, 172, 172, 174, 174, 178, 178, 188, 188, 188, 188, 192, 192, 203, 203, 205, 205, 208, 208, 210, 210, 211, 211, 225, 225, 228, 228, 229, 229, 235, 235, 259, 259, 259, 259, 273, 273, 274, 274, 289, 289, 315, 315, 334, 334, 375, 375, 388, 388, 399, 399, 435, 435, 443, 443], "q = (1/2, 0, 0)": [58, 58, 60, 60, 64, 64, 66, 66, 70, 70, 80, 80, 86, 86, 86, 86, 88, 88, 103, 103, 104, 104, 106, 106, 108, 108, 111, 111, 115, 115, 119, 119, 121, 121, 130, 130, 139, 139, 141, 141, 169, 169, 171, 171, 177, 177, 177, 177, 193, 193, 194, 194, 196, 196, 198, 198, 206, 206, 206, 206, 219, 219, 219, 219, 221, 221, 225, 225, 231, 231, 234, 234, 258, 258, 262, 262, 264, 264, 265, 265, 318, 318, 321, 321, 344, 344, 346, 346, 392, 392, 394, 394, 436, 436, 440, 440], "q = (1/2, 1/2, 0)": [61, 61, 61, 61, 62, 62, 62, 62, 75, 75, 75, 75, 84, 84, 84, 84, 98, 98, 98, 98, 104, 104, 104, 104, 111, 111, 111, 111, 116, 116, 116, 116, 126, 126, 126, 126, 140, 140, 140, 140, 170, 170, 170, 170, 177, 177, 177, 177, 194, 194, 194, 194, 196, 196, 196, 196, 206, 206, 206, 206, 219, 219, 219, 219, 223, 223, 223, 223, 233, 233, 233, 233, 260, 260, 260, 260, 265, 265, 265, 265, 320, 320, 320, 320, 345, 345, 345, 345, 393, 393, 393, 393, 438, 438, 438, 438], "q = (1/2, 0, 1/2)": [65, 65, 68, 68, 70, 70, 71, 71, 71, 71, 71, 71, 77, 77, 78, 78, 86, 86, 89, 89, 96, 96, 102, 102, 117, 117, 122, 122, 122, 122, 124, 124, 133, 133, 135, 135, 142, 142, 144, 144, 165, 165, 166, 166, 171, 171, 171, 171, 197, 197, 198, 198, 211, 211, 212, 212, 214, 214, 215, 215, 218, 218, 218, 218, 222, 222, 222, 222, 234, 234, 234, 234, 251, 251, 254, 254, 255, 255, 257, 257, 314, 314, 314, 314, 346, 346, 346, 346, 394, 394, 394, 394, 434, 434, 435, 435], "q = (1/2, 1/2, 1/2)": [68, 68, 68, 68, 70, 70, 70, 70, 74, 74, 74, 74, 75, 75, 75, 75, 86, 86, 86, 86, 100, 100, 100, 100, 118, 118, 118, 118, 127, 127, 127, 127, 132, 132, 132, 132, 143, 143, 143, 143, 165, 165, 165, 165, 171, 171, 171, 171, 198, 198, 198, 198, 212, 212, 212, 212, 214, 214, 214, 214, 218, 218, 218, 218, 222, 222, 222, 222, 234, 234, 234, 234, 252, 252, 252, 252, 257, 257, 257, 257, 314, 314, 314, 314, 346, 346, 346, 346, 394, 394, 394, 394, 435, 435, 435, 435]}, "dispersion_cm-1": {"(ζ, 0, 0)": {"ζ = 0": [0, 0, 0, 34, 39, 49, 52, 68, 71, 74, 76, 77, 80, 80, 83, 86, 87, "…", 406, 431, 432, 451, 466], "ζ = 1/4*": [31, 35, 45, 46, 56, 57, 59, 68, 74, 74, 80, 82, 83, 84, 87, "…", 402, 432, 433, 446, 454], "ζ = 1/2": [58, 58, 60, 60, 64, 64, 66, 66, 70, 70, 80, 80, 86, 86, 86, 86, 88, 88, 103, 103, 105, 105, 106, 106, 108, 108, 111, 111, 115, 115, "…", 346, 346, 392, 392, 394, 394, 436, 436, 440, 440]}, "(0, ζ, 0)": {"ζ = 0": [0, 0, 0, 34, 40, 49, 52, 68, 71, 74, 76, 77, 79, 80, 83, 86, 87, "…", 400, 431, 432, 466, 466], "ζ = 1/4*": [10, 12, 20, 29, 33, 53, 57, 58, 65, 73, 73, 77, 84, 84, 85, "…", 400, 431, 431, 466, 466], "ζ = 1/2": [20, 20, 23, 23, 39, 39, 60, 60, 65, 65, 76, 76, 83, 83, 87, 87, 88, 88, 91, 91, 91, 91, 99, 99, 104, 104, 108, 108, 123, 123, "…", 361, 361, 383, 383, 400, 400, 431, 431, 466, 466]}, "(0, 0, ζ)": {"ζ = 0": [0, 0, 0, 34, 39, 49, 52, 68, 74, 76, 77, 77, 79, 80, 83, 86, 87, 87, "…", 400, 431, 432, 451, 466], "ζ = 1/4*": [28, 30, 41, 48, 49, 52, 57, 68, 72, 72, 74, 80, 81, 81, 82, "…", 400, 432, 433, 447, 456], "ζ = 1/2": [50, 50, 54, 54, 60, 60, 63, 63, 67, 67, 75, 75, 78, 78, 83, 83, 89, 89, 94, 94, 100, 100, 101, 101, 106, 106, 109, 109, 110, 110, "…", 375, 375, 388, 388, 399, 399, 435, 435, 443, 443]}}, "density_of_states": {"bin_width_cm-1": 25, "percent_of_modes": [0, 2, 9, 12, 9, 9, 6, 8, 12, 6, 7, 2, 4, 2, 2, 4, 0, 4, 0]}, "mean_frequency_cm-1": 192, "mean_frequency_by_element_cm-1": {"Ba": 99, "Ge": 206, "S": 229, "F": 220}, "debye_temperature_of_the_mean_frequency_K": 368, "widest_gap_cm-1": 25, "branch_groups": [{"branches": 40, "range_cm-1": [0, 152], "kinetic_energy_percent": {"Ba": 56, "S": 26, "Ge": 15}}, {"branches": 48, "range_cm-1": [165, 375], "kinetic_energy_percent": {"F": 48, "S": 41}}, {"branches": 4, "range_cm-1": [383, 406], "kinetic_energy_percent": {"S": 84, "Ge": 14}}, {"branches": 4, "range_cm-1": [431, 466], "kinetic_energy_percent": {"S": 62, "Ge": 37}}], "zero_point_energy_meV_per_atom": 35.6, "vibrational_free_energy_meV_per_atom": {"50 K": 35, "100 K": 31, "200 K": 13, "298 K": -15, "600 K": -143, "1000 K": -373}, "vibrational_entropy_J_per_K_mol_atoms": {"50 K": 3.5, "100 K": 10.7, "200 K": 23.2, "298 K": 31.9, "600 K": 48.6, "1000 K": 61.1}, "isochoric_heat_capacity_J_per_K_mol_atoms": {"50 K": 6.8, "100 K": 14.4, "200 K": 20.9, "298 K": 22.9, "600 K": 24.4, "1000 K": 24.7}, "isochoric_specific_heat_at_298_K_J_per_g_K": 0.38, "mean_on_site_force_constant_N_per_m": {"Ba": 95, "Ge": 254, "S": 123, "F": 56}, "rms_displacement_along_one_axis_at_298_K_Å": {"Ba": 0.096, "Ge": 0.094, "S": 0.109, "F": 0.113}, "rms_displacement_along_one_axis_at_0_K_Å": {"Ba": 0.038, "Ge": 0.042, "S": 0.056, "F": 0.066}, "rms_displacement_by_axis_at_298_K_Å": {"Ba": {"a": 0.092, "b": 0.097, "c": 0.098}, "Ge": {"a": 0.093, "b": 0.088, "c": 0.102}, "S": {"a": 0.103, "b": 0.105, "c": 0.118}, "F": {"a": 0.11, "b": 0.113, "c": 0.115}}}, "ground_state": {"method": "r²SCAN", "program": "dft", "energy_above_hull_meV_per_atom": 0, "magnetic_order": "none"}, "notes_on_the_results": {"notes": ["The optical frequencies at Γ are without the shift of the longitudinal modes, which takes none above the highest.", "The zone's boundary is listed only where a wave doubles the cell. The softest mode there has 61% of its kinetic energy on Ba, 18% on S and 12% on Ge, and moves the atoms mostly along c."]}, "run_times": {"this_property": ["r²SCAN single point, 115 runs: from 20 s (32 atoms, 64 k-points) to 89 s (64 atoms, 32 k-points) on 16 vCPUs (AMD EPYC), summing to 1.8 h.", "r²SCAN DFPT permittivity and Born charges with their ground state (32 atoms, 12 k-points, further k-points of its own for the field's response): 19 s on 16 vCPUs (AMD EPYC).", "phonopy, phonon spectrum and thermal properties from given force constants (32 atoms): 5 s on 4 vCPUs (AMD EPYC).", "phonopy, phonon density of states from given force constants (32 atoms): 2 s on 4 vCPUs (AMD EPYC).", "phonopy, phonon dispersion from given force constants (32 atoms): 2 s on 4 vCPUs (AMD EPYC).", "Together these used 28 vCPU-hours."]}}